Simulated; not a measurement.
{"formula": "EuGdSe2", "space_group": "R-3m", "property": "Bader charges", "method": {"name": "r²SCAN+rVV10, with Bader's analysis of the density", "program": "our DFT code", "known_error": "In our tests on over 100 crystals, our DFT code's and VASP's mean charges of an element differed by 0.01 e in the median, and by about 0.3 e at most, in perchlorates, where our DFT code's match a calculation with all the electrons."}, "notes": ["A Bader charge is not an oxidation state: in a salt it's usually smaller, and in an alloy it also counts how the atoms share the space.", "Our own script averages the atoms' charges, and gives any maximum of the density on a bond between two like atoms of a non-metal or metalloid to those atoms.", "Electrons between the atoms, as in an electride, count as an atom's unless the density has a maximum there.", "The remaining notes are on the crystal's structure and ground state.", "r²SCAN puts Eu's filled 4f levels too high, which narrows the gap of a compound of divalent Eu or closes it, and its volume can be 5% too small."], "caution": "The crystal's structure or ground state is in some doubt; see the notes after the results.", "structure": {"cell": {"a": 4.159, "c": 20.696}, "sites": [["Eu", "3a", 0, 0, 0], ["Gd", "3b", 0, 0, 0.5], ["Se", "6c", 0, 0, 0.2467]], "relaxed_in": "r²SCAN+rVV10", "starting_structure": "a guess, made by putting other elements into another crystal's structure, and relaxing or resizing it with learned potentials"}, "values": {"mean_charges_e": {"Eu": 1.35, "Gd": 1.65, "Se": -1.5}, "mean_basin_volumes_Å3": {"Eu": 20.1, "Gd": 18.4, "Se": 32.4}}, "ground_state": {"method": "r²SCAN+rVV10", "program": "our DFT code", "energy_above_hull_meV_per_atom": 1, "magnetic_order": "ferrimagnetic", "kind_of_order_is_decided_in_this_method": false}, "notes_on_the_results": {"notes": ["The remaining notes are on the crystal's structure and ground state.", "The magnetic order is undecided, since the lowest states are too close to rank with confidence.", "r²SCAN+rVV10 can choose the wrong magnetic order in a metal."]}, "run_times": {"this_property": ["Our DFT code, r²SCAN+rVV10 single point with Bader charges, 2 runs (4 atoms, 2,048 k-points, spin-polarised): 2.0 to 2.3 min each on 16 vCPUs."]}}